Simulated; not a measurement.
{"formula": "Ba2PN3", "space_group": "P-1", "property": "dielectric response", "method": {"name": "r²SCAN perturbation theory, at 0 K", "program": "dft", "known_error": "In our tests against measurements, in r²SCAN, electronic permittivities of main-group and closed-shell compounds were typically 4% too high (65 crystals), and static ones from 20 to 40 were 16% off (20, mostly measured at room temperature)."}, "notes": ["The indices and the reflectance, at normal incidence, hold well below the gap and above the vibrations, and the polarisability is by Clausius and Mossotti's relation. A single permittivity is a mean over directions, and the single index and the reflectance follow from the mean electronic permittivity. The principal indices are listed lowest first, and the birefringence is their spread.", "Tensors have x along a and y in the plane of a and b, and a Born tensor is that of the atom at its site's listed position, with a row for each direction of the field. An element's sites are numbered in the structure's order.", "The listed frequencies are harmonic, at Γ and transverse, with each degenerate set given once. Stability away from Γ wasn't calculated.", "The remaining notes are on the crystal's structure and ground state.", "The gap in r²SCAN is typically 20 to 30% too narrow, by our tests."], "caution": "Some of these results are doubtful; see the notes after them.", "structure": {"cell": {"a": 5.942, "b": 6.208, "c": 6.973, "alpha": 72.72, "beta": 66.41, "gamma": 62.31}, "sites": [["Ba", "2i", 0.0752, 0.1921, 0.1602], ["Ba", "2i", 0.3289, 0.5605, 0.3028], ["P", "2i", 0.3744, 0.0552, 0.6797], ["N", "2i", 0.1817, 0.3365, 0.7266], ["N", "2i", 0.3166, 0.9616, 0.4979], ["N", "2i", 0.3914, 0.8489, 0.887]], "relaxed_in": "r²SCAN", "starting_structure": "a guess, made by putting other elements into another crystal's structure, and relaxing or resizing it with learned potentials"}, "values": {"static_permittivity": 22.1, "electronic_permittivity": 5.16, "ionic_permittivity": 16.9, "refractive_index": 2.27, "principal_refractive_indices": [2.147, 2.286, 2.378], "birefringence": 0.231, "reflectance_below_the_gap": 0.151, "electronic_polarisability_Å3_per_formula_unit": 14.3, "static_permittivity_tensor": [[19.6, 1.3, 0.3], [1.3, 26.8, -0.6], [0.3, -0.6, 19.8]], "electronic_permittivity_tensor": [[4.61, -0.06, -0.02], [-0.06, 5.57, 0.17], [-0.02, 0.17, 5.31]], "born_charges_e": [{"site": "Ba1", "mean": 2.78, "tensor": [[2.71, -0.05, -0.04], [0.05, 2.77, 0.41], [-0.01, 0.41, 2.84]]}, {"site": "Ba2", "mean": 2.86, "tensor": [[2.53, 0.04, 0.03], [-0.02, 3.15, -0.23], [0.07, -0.26, 2.9]]}, {"site": "P", "mean": 2.96, "tensor": [[1.36, -0.18, -0.11], [-0.11, 3.5, 0.23], [-0.16, 0.28, 4.02]]}, {"site": "N1", "mean": -2.92, "tensor": [[-2.03, 0.23, 0.07], [0.18, -4.0, -0.2], [0.06, -0.41, -2.72]]}, {"site": "N2", "mean": -2.77, "tensor": [[-2.62, -0.13, 0.07], [-0.17, -2.2, -0.59], [0.09, -0.42, -3.48]]}, {"site": "N3", "mean": -2.91, "tensor": [[-1.96, 0.08, -0.02], [0.08, -3.22, 0.39], [-0.05, 0.4, -3.56]]}], "infrared_active_frequencies_cm-1": [85, 92, 109, 124, 144, 182, 272, 282, 406, 508, 564, 711, 751, 844, 906], "permittivity_that_each_adds": [1.55, 1.1, 4.39, 1.64, 3.6, 2.57, 0.0, 0.48, 0.02, 0.37, 0.11, 0.38, 0.2, 0.13, 0.34], "other_optical_frequencies_cm-1": [72, 78, 89, 101, 121, 126, 135, 191, 252, 364, 409, 450, 473, 606, 615, 797, 892, 922], "highest_polar_longitudinal_frequency_cm-1": 996}, "ground_state": {"method": "r²SCAN", "program": "dft", "energy_above_hull_meV_per_atom": 0, "magnetic_order": "none"}, "notes_on_the_results": {"notes": ["The k-mesh may be coarse for the vibrations. It wasn't refined further, since a small error in their forces would change the static permittivity by under 4%.", "Of the 16.9 that the ions add to the mean permittivity, 4.39 comes from the vibration at 109 cm⁻¹ (kinetic energy 42% Ba, 41% N and 16% P), 3.60 from that at 144 cm⁻¹ (44% N, 31% Ba and 25% P) and 2.57 from that at 182 cm⁻¹ (41% N, 31% Ba and 28% P). The lowest vibration that adds 0.1 or more is at 85 cm⁻¹ (90% Ba), and adds 1.55. The polar vibrations' mean frequency, weighted by what each adds and taken over inverse squares, is 125 cm⁻¹.", "The lowest optical vibration's kinetic energy is 74% Ba and 25% N, and the highest one's 69% N and 31% P.", "The structure's symmetry forbids piezoelectricity."]}, "run_times": {"this_property": ["r²SCAN DFPT Γ-point phonons, permittivity and Born charges with their ground state (12 atoms, 80 k-points, further k-points of its own for the field's response): 34 s on 16 vCPUs (AMD EPYC)."]}}